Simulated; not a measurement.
{"formula": "La3PtGe3", "space_group": "C2/m", "property": "magnetic ground state among collinear orders", "method": {"name": "r²SCAN", "program": "dft", "known_error": "On metals with no moment on V to Ni or in an f shell in our tests, it told rightly whether a magnet has a net moment or is an antiferromagnet in 4 of 7, gave moments to 7 of 18 that have no magnetic order, and made weak magnets' moments several times too large. Its competing phases and elements may have used any of our builds. Put on one zero, their energies agreed within 0.13 meV per atom in nine of ten, but about one magnetic run in fifty ended in another state."}, "notes": ["The moments are spins alone, and a site's is that within a sphere whose radius is about 0.4 of its atom's shortest bond.", "A label such as La2 counts that element's sites, in the structure's order.", "The values with spin–orbit coupling rest on a further run, with no atom moved and the spins started along c. All the others leave it out.", "r²SCAN can give a metal moments that are too large, or that the real one lacks, and can choose the wrong order."], "caution": "Some of these results are doubtful; see the notes after them.", "values": {"magnetic_order": "ferromagnetic", "kind_of_order_is_decided_in_this_method": false, "net_moment_μB_per_formula_unit": 0.86, "magnetisation_T": 0.057, "site_moments_μB": {"La2": 0.19, "La3": 0.08}, "spin_polarisation_at_fermi_level_percent": -22, "with_spin_orbit": {"sizes_of_spin_moments_μB": {"La": {"from": 0.01, "to": 0.19}}, "net_spin_moment_μB_per_formula_unit": 0.87}, "without_it_on_the_same_k_points": {"sizes_of_spin_moments_μB": {"La": {"from": 0.01, "to": 0.19}}, "net_spin_moment_μB_per_formula_unit": 0.87}, "list_of_orders": [{"order": "spins opposed in none of the La2–La2 pairs at 3.83 Å and all at 12.25 Å", "energy_meV_per_magnetic_atom": -0.5}, {"order": "parallel spins", "energy_meV_per_magnetic_atom": 0}, {"order": "spins opposed in all of the La2–La2 pairs at 3.83 Å and all at 12.25 Å", "energy_meV_per_magnetic_atom": 3.4}, {"order": "spins opposed in all of the La2–La2 pairs at 3.83 Å and none at 12.25 Å", "energy_meV_per_magnetic_atom": 4.1}]}, "structure": {"cell": {"a": 11.296, "b": 4.462, "c": 15.265, "beta": 112.96}, "sites": [["La", "4i", 0.0863, 0, 0.3987], ["La", "4i", 0.1009, 0, 0.9243], ["La", "4i", 0.2664, 0, 0.2243], ["Pt", "4i", 0.2135, 0, 0.6318], ["Ge", "4i", 0.3836, 0, 0.4451], ["Ge", "4i", 0.3893, 0, 0.9257], ["Ge", "4i", 0.4429, 0, 0.7722]], "relaxed_in": "r²SCAN", "starting_structure": "a guess, made by putting other elements into a known structure and scaling its cell"}, "ground_state": {"method": "r²SCAN", "program": "dft", "energy_above_hull_meV_per_atom": 14}, "notes_on_the_results": {"notes": ["By their coarse meshes of k-points, the list's energies can be several meV off.", "The polarisation is averaged over about 0.1 eV, and is negative since it favours the minority spin.", "The crystal's relaxation moved far from the starting structure.", "The magnetic order is undecided, since the lowest states are too close to rank with confidence. One of them has opposed spins and no net moment, and the values are for another.", "No state is clearly lower than this one, of those found from 13 collinear starts. The list's distances and energies, per magnetic atom, are from rougher runs with fewer k-points, on the structure relaxed from parallel spins. With the full k-points, and relaxed only where that promised a gain, the best other state lies 0.3 meV per magnetic atom lower. That is so slight that parallel spins are shown by convention. Most of the moment lies outside the spheres of the atoms that count as magnetic, so these energies aren't couplings between those atoms' spins. The list leaves out the state without moments, which lies at +68. The atoms that count as magnetic here are 1/3 of the La."]}}